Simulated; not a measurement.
{"series": "Wet etching by H₂F₃⁻, with 3 further water molecules: MH₂ with two M′H₃ groups, one of which leaves", "what_changes": "the elements M and M′", "about": "These values are gathered from the members' own records, and the series may have further members that aren't given here. A pair of members is compared in the methods that have both. The methods disagree on it if two put it in opposite orders, each by more than any stated margin, and it's otherwise too close to tell if one is within that margin. Signs are counted likewise. A percentage is null where the mean size is within the margin. Agreement between methods doesn't show that they're right.", "quantities": [{"quantity": "the free-energy barrier at 25 °C, in kJ/mol, as the largest rise from the separate reactants, their complex or an intermediate", "methods_and_checks": ["Each cluster is a free molecule, whose name gives the bond that breaks after a dash, or as atoms 1 and 2 of its SMILES, and one step's rate isn't a film's etch rate. The functionals' values are def2-TZVPD single points by PySCF 2.15.1, in SMD water unless another continuum is named, on B3LYP-D4's structures, which a learned potential proposed, and with B3LYP-D4's vibrations. Any CCSD(T) is Psi4 1.11's DLPNO, with MP2's correction to the basis limit and ωB97M-V's solvation. The separate reactants are the cluster alone, and the etchant with its waters, each at 1 mol/L but for water, which is pure. Every method's barrier is along the path whose top is the lowest found by ωB97M-V, though it may start from a minimum beside that path, and every method's highest free energy is on that same path, which needn't be the lowest by the other methods. These calculations missed their check against measurements. ωB97M-V's barriers are 13 kJ/mol (17%) off on average for molecules in water, and order 49 of 53 clearly different pairs rightly, but its differences are about as far off as the measured ones are large. Against films' etch rates it's 27 kJ/mol (30%) off for Si, Ge and their compounds, and 44 (54%) too low for metals' oxides. It orders only 24 of 35 clear pairs of films rightly, and wrongly makes nitride faster than silica in dilute HF, and Ge slower than Si in H₂O₂."], "members": [{"member": "SiH₂(SiH₃)–SiH₃", "note": "Associative.", "ωB97M-V": 100.3, "PBE0-D3(BJ)": 107.0, "r²SCAN-D4": 97.1, "LC-ωPBE-D3(BJ)": 115.8, "CCSD(T)": 117.5, "ωB97M-V in C-PCM": 107.3}, {"member": "SiH₂(GeH₃)–GeH₃", "note": "Associative.", "ωB97M-V": 89.0, "PBE0-D3(BJ)": 97.9, "r²SCAN-D4": 87.9, "LC-ωPBE-D3(BJ)": 112.2, "ωB97M-V in C-PCM": 93.2}, {"member": "GeH₂(SiH₃)–SiH₃", "note": "Direct.", "ωB97M-V": 168.8, "PBE0-D3(BJ)": 172.2, "r²SCAN-D4": 160.7, "LC-ωPBE-D3(BJ)": 181.5, "ωB97M-V in C-PCM": 179.9}, {"member": "GeH₂(GeH₃)–GeH₃", "note": "Direct.", "ωB97M-V": 147.8, "PBE0-D3(BJ)": 155.6, "r²SCAN-D4": 141.4, "LC-ωPBE-D3(BJ)": 162.9, "ωB97M-V in C-PCM": 167.5}], "agreement": {"margin": 4.0, "all methods": {"on_each_member's_sign": {"agree": 4, "disagree": 0}, "on_each_pair's_order": {"agree": 5, "disagree": 0, "too_close_to_tell": 1}}, "PBE0-D3(BJ) against ωB97M-V": {"on_each_member's_sign": {"agree": 4, "disagree": 0}, "on_each_pair's_order": {"agree": 6, "disagree": 0}, "mean_difference": 6.7, "mean_absolute_difference_as_percent_of_the_mean_size": 5.3, "mean_absolute_difference_in_changes_between_members_as_percent_of_their_mean_size": 6.1}, "r²SCAN-D4 against ωB97M-V": {"on_each_member's_sign": {"agree": 4, "disagree": 0}, "on_each_pair's_order": {"agree": 6, "disagree": 0}, "mean_difference": -4.7, "mean_absolute_difference_as_percent_of_the_mean_size": 3.7, "mean_absolute_difference_in_changes_between_members_as_percent_of_their_mean_size": 8.4}, "LC-ωPBE-D3(BJ) against ωB97M-V": {"on_each_member's_sign": {"agree": 4, "disagree": 0}, "on_each_pair's_order": {"agree": 5, "disagree": 0, "too_close_to_tell": 1}, "mean_difference": 16.6, "mean_absolute_difference_as_percent_of_the_mean_size": 13.1, "mean_absolute_difference_in_changes_between_members_as_percent_of_their_mean_size": 11.1}, "ωB97M-V in C-PCM against ωB97M-V": {"on_each_member's_sign": {"agree": 4, "disagree": 0}, "on_each_pair's_order": {"agree": 6, "disagree": 0}, "mean_difference": 10.5, "mean_absolute_difference_as_percent_of_the_mean_size": 8.3, "mean_absolute_difference_in_changes_between_members_as_percent_of_their_mean_size": 17.6}}}, {"quantity": "the path's highest free energy above the separate reactants at 25 °C, in kJ/mol", "methods_and_checks": ["Each cluster is a free molecule, whose name gives the bond that breaks after a dash, or as atoms 1 and 2 of its SMILES, and one step's rate isn't a film's etch rate. The functionals' values are def2-TZVPD single points by PySCF 2.15.1, in SMD water unless another continuum is named, on B3LYP-D4's structures, which a learned potential proposed, and with B3LYP-D4's vibrations. Any CCSD(T) is Psi4 1.11's DLPNO, with MP2's correction to the basis limit and ωB97M-V's solvation. The separate reactants are the cluster alone, and the etchant with its waters, each at 1 mol/L but for water, which is pure. Every method's barrier is along the path whose top is the lowest found by ωB97M-V, though it may start from a minimum beside that path, and every method's highest free energy is on that same path, which needn't be the lowest by the other methods. These calculations missed their check against measurements. ωB97M-V's barriers are 13 kJ/mol (17%) off on average for molecules in water, and order 49 of 53 clearly different pairs rightly, but its differences are about as far off as the measured ones are large. Against films' etch rates it's 27 kJ/mol (30%) off for Si, Ge and their compounds, and 44 (54%) too low for metals' oxides. It orders only 24 of 35 clear pairs of films rightly, and wrongly makes nitride faster than silica in dilute HF, and Ge slower than Si in H₂O₂."], "members": [{"member": "SiH₂(SiH₃)–SiH₃", "ωB97M-V": 100.3, "PBE0-D3(BJ)": 107.0, "r²SCAN-D4": 97.1, "LC-ωPBE-D3(BJ)": 115.8, "CCSD(T)": 117.5, "ωB97M-V in C-PCM": 107.3}, {"member": "SiH₂(GeH₃)–GeH₃", "ωB97M-V": 89.0, "PBE0-D3(BJ)": 97.9, "r²SCAN-D4": 87.9, "LC-ωPBE-D3(BJ)": 112.2, "ωB97M-V in C-PCM": 93.2}, {"member": "GeH₂(SiH₃)–SiH₃", "ωB97M-V": 168.8, "PBE0-D3(BJ)": 172.2, "r²SCAN-D4": 160.7, "LC-ωPBE-D3(BJ)": 181.5, "ωB97M-V in C-PCM": 179.9}, {"member": "GeH₂(GeH₃)–GeH₃", "ωB97M-V": 147.8, "PBE0-D3(BJ)": 155.6, "r²SCAN-D4": 141.4, "LC-ωPBE-D3(BJ)": 162.9, "ωB97M-V in C-PCM": 167.5}], "agreement": {"margin": 4.0, "all methods": {"on_each_member's_sign": {"agree": 4, "disagree": 0}, "on_each_pair's_order": {"agree": 5, "disagree": 0, "too_close_to_tell": 1}}, "PBE0-D3(BJ) against ωB97M-V": {"on_each_member's_sign": {"agree": 4, "disagree": 0}, "on_each_pair's_order": {"agree": 6, "disagree": 0}, "mean_difference": 6.7, "mean_absolute_difference_as_percent_of_the_mean_size": 5.3, "mean_absolute_difference_in_changes_between_members_as_percent_of_their_mean_size": 6.1}, "r²SCAN-D4 against ωB97M-V": {"on_each_member's_sign": {"agree": 4, "disagree": 0}, "on_each_pair's_order": {"agree": 6, "disagree": 0}, "mean_difference": -4.7, "mean_absolute_difference_as_percent_of_the_mean_size": 3.7, "mean_absolute_difference_in_changes_between_members_as_percent_of_their_mean_size": 8.4}, "LC-ωPBE-D3(BJ) against ωB97M-V": {"on_each_member's_sign": {"agree": 4, "disagree": 0}, "on_each_pair's_order": {"agree": 5, "disagree": 0, "too_close_to_tell": 1}, "mean_difference": 16.6, "mean_absolute_difference_as_percent_of_the_mean_size": 13.1, "mean_absolute_difference_in_changes_between_members_as_percent_of_their_mean_size": 11.1}, "ωB97M-V in C-PCM against ωB97M-V": {"on_each_member's_sign": {"agree": 4, "disagree": 0}, "on_each_pair's_order": {"agree": 6, "disagree": 0}, "mean_difference": 10.5, "mean_absolute_difference_as_percent_of_the_mean_size": 8.3, "mean_absolute_difference_in_changes_between_members_as_percent_of_their_mean_size": 17.6}}}]}